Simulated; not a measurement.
{"title": "Ordered monolayers of R–PO(OH)₂ (R = phenyl) on bare Cu(110)", "method": "Plane-wave PAW DFT in VASP 6.6.1, at 0 K with no vibrations. rev-vdW-DF2 relaxed the structures, and r²SCAN+rVV10, optB88-vdW and BEEF-vdW are single points on those. The three vdW-DFs use VASP's recommended PAW datasets at 500 eV, and r²SCAN+rVV10 harder ones at 600 eV. The single points have real-space projectors, a dipole correction and on a metal a finer mesh of k-points than the relaxations. Smearing is Gaussian, of 0.15 eV on a metal and otherwise 0.03, and energies are extrapolated to none. At each density, rigid molecules with extended chains were packed from random starts, the learned potential PET-MAD-S with D3 relaxed and varied the best of those, and DFT relaxed the lowest few. The free molecule is the lowest of up to four conformers, with its chain extended. A second search on the potential began from the lowest arrangements of the heads and their protons that it had found with ethyl tails.", "known_errors": "This kind of calculation missed our marks against measured monolayers, each of which was compared at its measured density, or else at the one with the lowest energy per molecule. For 33 layers the change of work function was off by 0.5 to 0.6 eV (69 to 87%, by the functional), mostly too negative, which is about as poor as guessing one value. Only 8 of those were measured from a clean face, and there rev-vdW-DF2 was off by 0.4 eV (56%). The tilts of 22 were off by 23° (109%), mostly too large. The thicknesses of 13 were off by 18%, and the densities of 18 by 19%, both mostly too small. The energies are unchecked. A second, harder search of 55 random layers found a packing over 0.1 eV lower for 3 of them, by up to 0.3 eV (16%). It moved their changes of work function, which depend strongly on the packing, by about 0.14 eV (12%) on average, and by up to 1.6 eV. Finer k-points moved 16 layers' energies by at most 0.02 eV (0.3% on average). The layer is a perfect crystal with at most three molecules in its cell, on a flat face. So small a cell can space the heads unevenly, which overstates a layer's crowding. A real layer has disordered chains, domains and pinholes, and may rebuild the face, as thiolates do on Cu, Ag and Au by binding adatoms. The search started from the stated form of the head, with acidic protons free to move, so another form may be lower. No barrier to forming the layer, or to its falling apart, was calculated. The energies leave out the entropy that a gas loses on binding, and any solvent, so they don't by themselves say which density forms. ", "face": {"name": "bare Cu(110)", "made": "The slab was cut from the bulk crystal, with 6 atomic layers. The lowest 2 are held at the bulk's places. It keeps the lattice constants of r²SCAN+rVV10, and was relaxed again in each layer's own cell.", "known_error": "This slab is thin: in single points with six more planes, two layers bound about 0.05 eV (2 to 5%) more weakly, and their changes of work function were up to 0.1 eV more negative, which is a third of the smaller."}, "molecule": {"formula": "C₆H₇O₃P", "smiles": "OP(=O)(O)c1ccccc1", "R": "phenyl"}, "equation": "R–PO(OH)₂ → RPO₃H* + ½ H₂", "notation": "* marks what is on the face, and a negative energy is downhill from the clean face and the gas. A tilt is from the face's normal, and the thickness runs from the clean face's highest atom to each molecule's highest, both other than H, and is averaged over the cell's molecules. The change of work function is that of the vacuum level over the face, against that under the slab.", "layers": [{"molecules_per_nm²": 4.46, "area_per_molecule_Å²": 22.4, "molecules_in_the_cell": 2, "k_points": "6×7", "energy_of_the_equation_per_molecule_eV": {"rev-vdW-DF2": -2.14, "r²SCAN+rVV10": -2.55, "optB88-vdW": -2.4, "BEEF-vdW": -1.53}, "energy_per_area_in_rev-vdW-DF2_eV_per_nm²": -9.6, "change_of_work_function_eV": {"rev-vdW-DF2": -1.32, "r²SCAN+rVV10": -1.31, "optB88-vdW": -1.27, "BEEF-vdW": -1.15}, "work_function_of_the_clean_slab_eV": {"rev-vdW-DF2": 4.73, "r²SCAN+rVV10": 4.56, "optB88-vdW": 4.74, "BEEF-vdW": 4.66}, "tilt_of_each_tail_degrees": [16, 20], "thickness_Å": 6.8, "each_molecule's_bonds_to_the_face_Å": ["O–Cu 2.02, O–Cu 2.04, O–Cu 2.09, O–Cu 2.22", "O–Cu 1.95"], "packings_relaxed_with_the_potential": 236, "DFT's_other_packings_above_it_eV_per_molecule": [0.01, 0.01, 0.02], "doubts": ["Some of these results are doubtful; see the notes after them."], "notes_on_the_results": {"doubts": ["A proton has passed between the cell's heads, which hold 0 and 2 acidic H, so the equation gives only their average form."]}}, {"molecules_per_nm²": 3.72, "area_per_molecule_Å²": 26.9, "molecules_in_the_cell": 1, "k_points": "7×9", "energy_of_the_equation_per_molecule_eV": {"rev-vdW-DF2": -2.28, "r²SCAN+rVV10": -2.7, "optB88-vdW": -2.53, "BEEF-vdW": -1.73}, "energy_per_area_in_rev-vdW-DF2_eV_per_nm²": -8.5, "change_of_work_function_eV": {"rev-vdW-DF2": -1.07, "r²SCAN+rVV10": -1.05, "optB88-vdW": -1.02, "BEEF-vdW": -0.91}, "work_function_of_the_clean_slab_eV": {"rev-vdW-DF2": 4.73, "r²SCAN+rVV10": 4.55, "optB88-vdW": 4.75, "BEEF-vdW": 4.66}, "tilt_of_each_tail_degrees": [38], "thickness_Å": 6.3, "each_molecule's_bonds_to_the_face_Å": ["O–Cu 2.03, O–Cu 2.07, O–Cu 2.11"], "packings_relaxed_with_the_potential": 213, "DFT's_other_packings_above_it_eV_per_molecule": [0.1, 0.11]}, {"molecules_per_nm²": 3.19, "area_per_molecule_Å²": 31.4, "molecules_in_the_cell": 2, "k_points": "5×6", "energy_of_the_equation_per_molecule_eV": {"rev-vdW-DF2": -2.12, "r²SCAN+rVV10": -2.5, "optB88-vdW": -2.34, "BEEF-vdW": -1.65}, "energy_per_area_in_rev-vdW-DF2_eV_per_nm²": -6.8, "change_of_work_function_eV": {"rev-vdW-DF2": -1.2, "r²SCAN+rVV10": -1.19, "optB88-vdW": -1.16, "BEEF-vdW": -1.04}, "work_function_of_the_clean_slab_eV": {"rev-vdW-DF2": 4.72, "r²SCAN+rVV10": 4.55, "optB88-vdW": 4.75, "BEEF-vdW": 4.65}, "tilt_of_each_tail_degrees": [24, 33], "thickness_Å": 6.5, "each_molecule's_bonds_to_the_face_Å": ["O–Cu 2.01, O–Cu 2.06, O–Cu 2.10", "O–Cu 2.06, O–Cu 2.06, O–Cu 2.13"], "packings_relaxed_with_the_potential": 236, "DFT's_other_packings_above_it_eV_per_molecule": [0.0, 0.02, 0.09, 0.11]}], "between_the_densities": {"molecules_per_nm²_with_the_lowest_energy_per_molecule": {"rev-vdW-DF2": 3.72, "r²SCAN+rVV10": 3.72, "optB88-vdW": 3.72, "BEEF-vdW": 3.72}, "one_density_is_within_0.05_eV_of_the_lowest_in_every_method": true, "energy_of_each_added_molecule_eV": {"from 3.19 to 3.72 per nm²": {"rev-vdW-DF2": -3.2, "r²SCAN+rVV10": -3.9, "optB88-vdW": -3.6, "BEEF-vdW": -2.2}, "from 3.72 to 4.46 per nm²": {"rev-vdW-DF2": -1.4, "r²SCAN+rVV10": -1.8, "optB88-vdW": -1.8, "BEEF-vdW": -0.6}}, "note": "An added molecule's energy is a small difference between two layers, which magnifies their errors several times."}, "structure_of_one_layer": {"molecules_per_nm²": 4.46, "cell_Å": [[2.518, 7.121, 0.0], [-5.035, 3.56, 0.0], [0.0, 0.0, 36.0]], "atoms_Å": ["Cu -1.26 5.34 1.00 held", "Cu 0.00 7.12 2.26 held", "Cu -1.26 1.78 3.55", "Cu 0.00 3.56 4.83", "Cu 1.29 5.32 6.15", "Cu -0.00 7.06 7.36", "Cu -1.26 8.90 1.00 held", "Cu -2.52 3.56 2.26 held", "Cu -1.26 5.34 3.52", "Cu 0.01 7.13 4.87", "Cu -1.29 1.81 6.14", "Cu -2.52 3.65 7.38", "Cu -3.78 5.34 1.00 held", "Cu -2.52 7.12 2.26 held", "Cu -1.26 8.90 3.55", "Cu -2.53 3.54 4.84", "Cu -1.23 5.33 6.04", "Cu -2.51 7.04 7.36", "Cu 1.26 5.34 1.00 held", "Cu 0.00 0.00 2.26 held", "Cu -3.77 5.34 3.53", "Cu -2.50 7.13 4.84", "Cu -1.26 8.90 6.19", "Cu -0.02 0.02 7.38", "Cu -1.26 1.78 1.00 held", "Cu 0.00 3.56 2.26 held", "Cu 1.26 5.35 3.54", "Cu -0.01 -0.00 4.86", "Cu -3.80 5.34 6.03", "Cu 0.00 3.61 7.36", "O 0.13 3.05 9.29", "P 1.06 1.83 9.57", "O 2.33 1.87 8.69", "O 0.25 0.52 9.33", "C 1.56 1.94 11.29", "C 0.67 2.43 12.26", "C 1.05 2.51 13.59", "C 2.33 2.09 13.98", "C 3.22 1.61 13.02", "C 2.85 1.54 11.68", "H 0.39 -0.90 9.90", "H -0.33 2.76 11.96", "H 0.35 2.90 14.34", "H 2.63 2.15 15.03", "H 4.22 1.30 13.32", "H 3.57 1.21 10.92", "O -2.74 0.01 9.30", "P -3.00 1.24 10.14", "O -4.51 1.68 10.19", "O -2.29 2.57 9.65", "C -2.49 0.89 11.83", "C -1.69 -0.22 12.12", "C -1.28 -0.46 13.43", "C -1.68 0.40 14.46", "C -2.48 1.51 14.17", "C -2.88 1.76 12.86", "H -1.24 2.67 9.56", "H -1.41 -0.91 11.31", "H -0.67 -1.34 13.65", "H -1.36 0.20 15.48", "H -2.79 2.18 14.97", "H -3.51 2.63 12.64"]}, "run_times": ["rev-vdW-DF2 relaxation of a molecule in VASP, with the learned potential PET-MAD-S choosing the steps, 2 runs (17 atoms): 363 to 450 s each on 32 vCPUs (AMD EPYC, Intel Xeon).", "single points of a molecule in VASP, in rev-vdW-DF2, optB88-vdW, BEEF-vdW (17 atoms): 207 s on 32 vCPUs (Intel Xeon).", "single points of a molecule in VASP, in r²SCAN+rVV10 (17 atoms): 248 s on 32 vCPUs (AMD EPYC).", "rev-vdW-DF2 relaxation of a molecule in VASP, with the learned potential PET-MAD-S choosing the steps (2 atoms): 160 s on 8 vCPUs (AMD EPYC).", "single points of a molecule in VASP, in rev-vdW-DF2, optB88-vdW, BEEF-vdW (2 atoms): 206 s on 8 vCPUs (AMD EPYC).", "single points of a molecule in VASP, in r²SCAN+rVV10 (2 atoms): 183 s on 8 vCPUs (AMD EPYC).", "search over packings with the learned potential PET-MAD-S and D3, 12 runs (54 to 74 atoms): 261 to 745 s each on 32 vCPUs (AMD EPYC, Intel Xeon).", "rev-vdW-DF2 relaxation in VASP, with the learned potential PET-MAD-S choosing the steps, 9 runs (62 to 74 atoms): 985 to 3,430 s each on 32 vCPUs (AMD EPYC, Intel Xeon).", "rev-vdW-DF2 relaxation in VASP, with the learned potential PET-MAD-S choosing the steps, 11 runs (18 to 42 atoms): 542 to 2,092 s each on 16 vCPUs (AMD EPYC, Intel Xeon).", "single points in VASP, in rev-vdW-DF2, optB88-vdW, BEEF-vdW, 4 runs (62 to 74 atoms): 2,398 to 3,249 s each on 32 vCPUs (AMD EPYC, Intel Xeon).", "single points in VASP, in rev-vdW-DF2, optB88-vdW, BEEF-vdW, 6 runs (18 to 42 atoms): 1,414 to 4,123 s each on 16 vCPUs (AMD EPYC, Intel Xeon).", "single points in VASP, in r²SCAN+rVV10, 6 runs (18 to 74 atoms): 1,183 to 4,349 s each on 32 vCPUs (AMD EPYC, Intel Xeon).", "single points in VASP, in rev-vdW-DF2, with spin, 2 runs (62 to 74 atoms): 732 to 815 s each on 32 vCPUs (AMD EPYC).", "search over packings with the learned potential PET-MAD-S and D3, 6 runs (30 to 34 atoms): 158 to 332 s each on 16 vCPUs (AMD EPYC, Intel Xeon).", "single points in VASP, in rev-vdW-DF2, with spin (34 atoms): 602 s on 16 vCPUs (AMD EPYC)."]}